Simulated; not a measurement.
{"material": "Pmmn Cu₃Al(100) on Pnma PbCl₂(001)", "family": "metals on semiconductors and insulators", "design": {"substrate": "PbCl2", "film": "Cu3Al", "fit": 1}, "method": "One abrupt interface between two stoichiometric slabs in vacuum, at 0 K, with the film strained to the substrate. Indices are on the axes of each space group's standard setting. Each crystal was relaxed beforehand in r²SCAN+rVV10 in VASP. The learned potential PET-MAD ranked its faces and endings, and with D3 chose the arrangement, and but for magnetic metals and some other magnets set the film's thinning and inner displacements and each slab's far face, which DFT holds as they are. r²SCAN+rVV10 in our DFT code (PAW, 480 eV, dipole correction) relaxed up to 6 Å on each side of the interface, and the same atoms of each slab alone, for up to three pairs of endings. The values are those of the pair with the highest work of separation less the cost of its two cuts, which is the potential's less what the bare slabs gain in DFT. Band edges are those of the unstrained bulk crystals in HSE06, plus any spin–orbit shift, lined up by the atoms' potentials in each slab's middle, and followed to the interface along any field there. The spin–orbit shifts of PbCl₂ are HSE06's own, on that build. They're how far the whole zone's edges move, against the mean potential, when the coupling is turned on.", "check_against_measurements": {"summary": "The barriers were compared with published measurements on 249 pairs, whatever face was measured and with a pair's two barriers related by its measured gap, and were 0.45 eV off for electrons and 0.53 for holes (root mean square), with the largest misses on wide gaps. Their differences between two substrates under one metal beat predicting none, though for electrons only narrowly without the gaps of over 5 eV, but those between two metals on one substrate didn't: they were 0.44 eV off against 0.38, though 70% of those measured at 0.2 eV or more had the right sign. The works were compared with those of 62 pairs, mostly from liquid drops on ceramics or glass and then raised by 28% (the median by which the solid metals' calculated surface energies exceed their liquids' measured surface tensions), and were 0.76 J/m² too high on average, most of all on nitrides, SiC and diamond, and their differences were worse than predicting none (1.04 against 0.54 J/m²). The dipole is unchecked. Where two metals' barriers were calculated to differ by 0.65 eV or more, the measured difference was typically a third of that, so a ranking of metals is the calculation's, and may not hold in real contacts. The 25 electron barriers that were calculated at 0.6 eV or less, with 1.5 eV or more for holes, were 0.5 eV too low on average. About a fifth of the library was added after this comparison: most of its magnets, ordered alloys and semimetals, every crystal of over 24 atoms, and those with Pr, Nd or a noble gas. Eleven electron barriers with those metals, seven of them Cr's, were then 0.77 eV off, or 0.43 without Cr on BN, which was 2.2 eV too low. Three more were stopped unfinished.", "properties": {"electron barrier": {"bar": "missed, with an error in a change of substrate of 0.63 eV, against a bar of 0.40 and 1.31 for predicting no change", "least_change_taken_as_resolved": "0.65 eV"}, "hole barrier": {"bar": "missed, with an error in a change of substrate of 0.80 eV, against a bar of 0.40 and 1.71 for predicting no change", "least_change_taken_as_resolved": "0.8 eV"}}, "failed": {"a barrier's change between two metals on one substrate": "an error of 0.44 eV, against a bar of 0.40 and 0.38 for predicting no change", "work of separation": "an error in a change of 1.04 J/m², against a bar of 0.45 and 0.54 for predicting no change"}}, "known_limit": "Against measurements of liquid metals on crystals with a gap, this method's works of separation did worse than predicting no change. They are those of ideal, clean faces, and can be many times the measured ones, above all on diamond, SiC and nitrides.", "warnings": ["Nothing tests how far the two crystals would react in time, or whether this interface could be grown. Other faces, endings or oxygen contents can give very different values."], "caution": "Some of these results are doubtful; see the notes after them.", "substrate": {"formula": "PbCl2", "space_group": "Pnma", "lattice_lengths_A": [7.567, 4.524, 9.055], "face": "(001)", "cells_in_the_ending": 1, "outer_planes_before_relaxing": "Cl, PbCl at 0.7 Å, PbCl at 2.2 Å, Cl at 2.9 Å", "on_the_relaxed_bare_face": "each element's outermost atom lies at a depth of 0.0 Å for Cl and 0.8 Å for Pb", "hse06_gap_eV": 4.14, "r2scan_rvv10_gap_without_spin_orbit_coupling_eV": 4.26, "spin_orbit_coupling_included": true, "bare_ionisation_energy_eV": 7.28, "bare_electron_affinity_eV": 3.14}, "film": {"formula": "Cu3Al", "space_group": "Pmmn", "lattice_lengths_A": [4.175, 5.096, 4.498], "face": "(100)", "cells_in_the_ending": 1, "outer_planes_before_relaxing": "Cu₃Al, Cu₃Al at 2.1 Å", "on_the_relaxed_bare_face": "each element's outermost atom lies at a depth of 0.0 Å for Al and 0.1 Å for Cu", "note": "The lattice lengths are the unstrained crystal's, and the bare levels the strained film's.", "bare_work_function_eV": 4.94}, "fit": "3 cells of Cu₃Al(100) on 2 of PbCl₂(001), with [001] along [010], in 68.5 Å² and 120 atoms; the film is strained by +0.6% and −1.0% in the plane and +0.2% along its normal", "values": {"electron_barrier_eV": 0.98, "hole_barrier_eV": 3.16, "work_of_separation_J_per_m2": 0.49, "shortest_distance_across_A": 2.49, "interface_dipole_eV": 0.82}, "standard_errors": {}, "definitions": {"electron_barrier_eV": "The substrate's conduction edge less the Fermi level.", "hole_barrier_eV": "The Fermi level less the substrate's valence edge.", "work_of_separation_J_per_m2": "The energy to part the interface into two relaxed slabs, with the film still strained.", "shortest_distance_across_A": "The shortest distance between an atom of the substrate and one of the film.", "interface_dipole_eV": "How far joining raises the film's levels against the substrate's, from where a common vacuum level puts them."}, "search": ["the learned potential PET-MAD, with D3's dispersion, relaxed 32 placings, and has a work of separation of 0.70 J/m² for this one", "PbCl₂ ends, before relaxing and in one cell of its face, in Cl, PbCl at 0.7 Å, PbCl at 2.2 Å, Cl at 2.9 Å", "Cu₃Al ends, before relaxing and in one cell of its face, in Cu₃Al, Cu₃Al at 2.1 Å"], "other_endings": [], "bonding": "shortest distance across 2.49 Å (Al–Cl, the film's atom first); contacts within 1.17 times their covalent radii and 0.7 Å of both atoms' shortest: Al–Cl 1.5 per nm² at 2.49 Å, Cu–Cl 1.5 per nm² at 2.59 Å, Cu–Pb 2.9 per nm² at 2.81–2.83 Å", "structure": {"cell_A": [[4.524, 0.0, 0.0], [0.0, 15.134, 0.0], [0.0, 0.0, 43.2]], "symbols": "Cl Pb Cl Cl Pb Cl Cl Pb Cl Cl Pb Cl Cl Pb Cl Cl Pb Cl Cl Pb Cl Cl Pb Cl Cl Pb Cl Cl Pb Cl Cl Pb Cl Cl Pb Cl Cl Pb Cl Cl Pb Cl Cl Pb Cl Cl Pb Cl Cu Cu Cu Al Cu Cu Cu Al Cu Cu Cu Al Cu Cu Cu Al Cu Cu Cu Al Cu Cu Cu Al Cu Cu Cu Al Cu Cu Cu Al Cu Cu Cu Al Cu Cu Cu Al Cu Cu Cu Al Cu Cu Cu Al Cu Cu Cu Al Cu Cu Cu Al Cu Cu Cu Al Cu Cu Cu Al Cu Cu Cu Al Cu Cu Cu Al", "substrate_atoms": 48, "positions_from_the_learned_potential_A": [[3.39, 15.04, 7.0], [1.13, 5.75, 7.75], [1.13, 2.6, 7.65], [3.39, 4.73, 9.19], [3.39, 1.76, 9.18], [1.13, 7.31, 9.97], [1.13, 3.64, 11.59], [3.39, 5.58, 12.16], [3.39, 1.08, 12.36], [1.13, 6.49, 13.72], [1.13, 1.98, 13.92], [3.39, 3.95, 14.51], [3.39, 0.16, 16.1], [1.13, 5.77, 16.69], [1.13, 2.71, 16.89], [3.39, 4.86, 18.25], [3.39, 1.8, 18.45], [1.13, 7.39, 19.07], [1.14, 3.72, 20.63], [3.4, 5.55, 21.12], [3.4, 0.96, 21.49], [1.12, 6.36, 23.04], [1.15, 1.7, 23.13], [3.43, 3.86, 23.5], [3.39, 7.47, 7.0], [1.13, 13.32, 7.75], [1.13, 10.17, 7.65], [3.39, 12.29, 9.19], [3.39, 9.33, 9.18], [1.13, 14.88, 9.97], [1.13, 11.21, 11.59], [3.39, 13.15, 12.16], [3.39, 8.64, 12.36], [1.13, 14.06, 13.72], [1.13, 9.55, 13.92], [3.39, 11.51, 14.51], [3.39, 7.73, 16.1], [1.13, 13.33, 16.69], [1.13, 10.27, 16.89], [3.39, 12.43, 18.25], [3.39, 9.37, 18.45], [1.14, 14.97, 19.07], [1.13, 11.27, 20.63], [3.38, 13.11, 21.16], [3.39, 8.52, 21.45], [1.12, 13.91, 23.03], [1.13, 9.25, 23.08], [3.42, 11.42, 23.51], [1.86, 5.07, 36.11], [4.12, 1.29, 36.11], [4.12, 3.81, 36.11], [1.86, 2.55, 36.2], [3.31, 2.55, 34.03], [1.06, 1.3, 34.03], [1.06, 3.8, 34.03], [3.32, 5.07, 34.04], [1.85, 5.07, 31.96], [4.11, 1.29, 31.96], [4.11, 3.81, 31.96], [1.84, 2.55, 31.96], [3.32, 2.55, 29.91], [1.05, 1.29, 29.91], [1.04, 3.82, 29.87], [3.32, 5.08, 29.87], [1.85, 5.09, 27.79], [4.11, 1.28, 27.85], [4.06, 3.81, 27.8], [1.85, 2.53, 27.86], [3.29, 2.5, 25.74], [1.03, 1.28, 25.81], [1.05, 3.78, 25.86], [3.31, 5.09, 25.68], [1.86, 0.03, 36.11], [4.12, 11.38, 36.11], [4.12, 13.9, 36.11], [1.86, 12.64, 36.2], [3.31, 12.64, 34.03], [1.06, 11.39, 34.03], [1.06, 13.89, 34.03], [3.32, 0.03, 34.04], [1.85, 0.03, 31.96], [4.11, 11.38, 31.96], [4.11, 13.9, 31.96], [1.84, 12.64, 31.96], [3.32, 12.64, 29.87], [1.05, 11.39, 29.88], [1.04, 13.9, 29.87], [3.32, 0.02, 29.88], [1.85, 0.02, 27.82], [4.08, 11.37, 27.82], [4.13, 13.9, 27.74], [1.85, 12.66, 27.78], [3.31, 12.62, 25.7], [1.04, 11.36, 25.85], [1.06, 13.9, 25.61], [3.3, 0.04, 25.71], [1.86, 10.12, 36.11], [4.12, 6.33, 36.11], [4.12, 8.86, 36.11], [1.86, 7.59, 36.2], [3.31, 7.59, 34.03], [1.06, 6.34, 34.03], [1.06, 8.85, 34.03], [3.32, 10.12, 34.04], [1.85, 10.12, 31.96], [4.11, 6.33, 31.96], [4.11, 8.86, 31.96], [1.84, 7.6, 31.96], [3.32, 7.58, 29.89], [1.05, 6.33, 29.87], [1.06, 8.85, 29.91], [3.33, 10.12, 29.91], [1.86, 10.11, 27.87], [4.15, 6.33, 27.76], [4.13, 8.84, 27.87], [1.85, 7.59, 27.8], [3.32, 7.59, 25.72], [1.06, 6.34, 25.6], [1.03, 8.87, 25.79], [3.29, 10.03, 25.76]], "relaxed_positions_A": [[3.39, 15.04, 7.0], [1.13, 5.75, 7.75], [1.13, 2.6, 7.65], [3.39, 4.73, 9.19], [3.39, 1.76, 9.18], [1.13, 7.31, 9.97], [1.13, 3.64, 11.59], [3.39, 5.58, 12.16], [3.39, 1.08, 12.36], [1.13, 6.49, 13.72], [1.13, 1.98, 13.92], [3.39, 3.95, 14.51], [3.39, 0.16, 16.1], [1.13, 5.77, 16.69], [1.13, 2.71, 16.89], [3.39, 4.86, 18.25], [3.39, 1.8, 18.45], [1.13, 7.4, 19.03], [1.12, 3.68, 20.57], [3.39, 5.58, 21.1], [3.38, 0.99, 21.44], [1.11, 6.39, 22.9], [1.12, 1.74, 23.06], [3.39, 3.92, 23.43], [3.39, 7.47, 7.0], [1.13, 13.32, 7.75], [1.13, 10.17, 7.65], [3.39, 12.29, 9.19], [3.39, 9.33, 9.18], [1.13, 14.88, 9.97], [1.13, 11.21, 11.59], [3.39, 13.15, 12.16], [3.39, 8.64, 12.36], [1.13, 14.06, 13.72], [1.13, 9.55, 13.92], [3.39, 11.51, 14.51], [3.39, 7.73, 16.1], [1.13, 13.33, 16.69], [1.13, 10.27, 16.89], [3.39, 12.43, 18.25], [3.39, 9.37, 18.45], [1.13, 14.97, 19.03], [1.12, 11.25, 20.58], [3.38, 13.12, 21.15], [3.38, 8.56, 21.38], [1.1, 13.94, 22.95], [1.11, 9.26, 23.01], [3.38, 11.39, 23.48], [1.86, 5.05, 36.19], [4.12, 1.26, 36.19], [4.12, 3.79, 36.19], [1.86, 2.53, 36.29], [3.31, 2.52, 34.11], [1.06, 1.27, 34.12], [1.06, 3.78, 34.12], [3.32, 5.05, 34.13], [1.85, 5.05, 32.05], [4.12, 1.26, 32.04], [4.12, 3.79, 32.04], [1.84, 2.53, 32.04], [3.35, 2.53, 29.97], [1.06, 1.27, 29.97], [1.05, 3.79, 29.93], [3.33, 5.05, 29.94], [1.86, 5.06, 27.84], [4.13, 1.25, 27.9], [4.09, 3.79, 27.85], [1.86, 2.51, 27.91], [3.3, 2.47, 25.83], [1.04, 1.26, 25.83], [1.05, 3.76, 25.89], [3.31, 5.04, 25.65], [1.86, 0.0, 36.19], [4.12, 11.35, 36.19], [4.12, 13.88, 36.19], [1.86, 12.62, 36.29], [3.31, 12.61, 34.11], [1.06, 11.36, 34.12], [1.06, 13.87, 34.12], [3.32, 0.0, 34.13], [1.85, 0.0, 32.05], [4.12, 11.35, 32.04], [4.12, 13.88, 32.04], [1.84, 12.62, 32.04], [3.35, 12.62, 29.94], [1.07, 11.37, 29.94], [1.06, 13.87, 29.95], [3.33, -0.0, 29.96], [1.86, 0.01, 27.89], [4.09, 11.34, 27.86], [4.14, 13.88, 27.82], [1.86, 12.64, 27.84], [3.32, 12.6, 25.77], [1.06, 11.33, 25.9], [1.05, 13.86, 25.69], [3.3, 0.01, 25.75], [1.86, 10.09, 36.19], [4.12, 6.31, 36.19], [4.12, 8.83, 36.19], [1.86, 7.57, 36.29], [3.31, 7.57, 34.11], [1.06, 6.32, 34.12], [1.06, 8.82, 34.12], [3.32, 10.09, 34.13], [1.85, 10.09, 32.05], [4.12, 6.31, 32.04], [4.12, 8.83, 32.04], [1.84, 7.57, 32.04], [3.35, 7.57, 29.96], [1.06, 6.32, 29.94], [1.07, 8.82, 29.97], [3.34, 10.1, 29.98], [1.86, 10.08, 27.92], [4.15, 6.3, 27.82], [4.14, 8.82, 27.9], [1.87, 7.56, 27.85], [3.33, 7.55, 25.77], [1.07, 6.32, 25.68], [1.05, 8.84, 25.8], [3.3, 10.02, 25.76]], "largest_force_eV_per_A": 0.025}, "notes_on_the_results": {"warnings": ["The comparison with measurements had no search of the whole zone, and took every spin–orbit shift from r²SCAN, so it doesn't test how the edges of PbCl₂ are found here."]}, "run_times": ["structure search with the learned potential PET-MAD and D3 (120 atoms): 186 s on 16 vCPUs (Intel Xeon).", "r²SCAN+rVV10 potentials and edges of a bulk crystal in our DFT code (12 atoms): 6 s on 16 vCPUs (AMD EPYC).", "HSE06 band edges of a bulk crystal in our DFT code (12 atoms): 9 s on 16 vCPUs (AMD EPYC).", "r²SCAN+rVV10 relaxation of a slab in our DFT code, 3 runs (48 to 120 atoms): 34 to 1,027 s each on 16 vCPUs (Intel Xeon).", "r²SCAN+rVV10 single point of a slab in our DFT code, 3 runs (48 to 120 atoms): 61 to 360 s each on 16 vCPUs (Intel Xeon).", "HSE06 band edges of PbCl₂, at listed points and over the zone, in our DFT code (12 atoms): 16 s on 16 vCPUs (AMD EPYC).", "HSE06 band edges of PbCl₂ over the zone, without and with spin–orbit coupling, each started from r²SCAN, in our DFT code (12 atoms): 79 s on 16 vCPUs (Intel Xeon)."]}